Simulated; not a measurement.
{"formula": "TlTa3O6(SeO3)2", "space_group": "P-3m1", "property": "elastic stiffness", "method": {"name": "r²SCAN, from the stresses under strains of about 1% with the atoms relaxed, at 0 K", "program": "dft", "known_error": "In our tests of r²SCAN on semiconductors and insulators without moments, the bulk modulus was typically 6% from the measured one (167 crystals), and the shear modulus 4%, mostly too high (57)."}, "notes": ["The constants are the independent ones, in Voigt's notation, with x along a and y in the plane of a and b.", "The first three moduli are a polycrystal's, as Hill's means of Reuss's and Voigt's bounds, and they give the sound speeds and the Debye temperature. The hydrostatic bulk modulus is a single crystal's, in the limit of zero pressure. The minimum conductivity is Cahill's estimate of what vibrations alone would carry in the same solid fully disordered, at high temperature, and isn't the crystal's.", "An elastically stable crystal can still have unstable vibrations.", "The values leave out spin–orbit coupling.", "The remaining notes are on the crystal's structure and ground state.", "In a wide-gap oxide of Ti, V, Nb, Ta, Mo or W, the gap in r²SCAN is typically 0 to 15% below the measured edge of absorption, by our tests."], "caution": "Some of these results are doubtful; see the notes after them.", "values": {"bulk_modulus_GPa": 63.8, "shear_modulus_GPa": 26.6, "young_modulus_GPa": 70.1, "poisson_ratio": 0.32, "elastically_stable": true, "elastic_constants_GPa": {"C11": 212, "C12": 78.4, "C13": 27.9, "C33": 48.2, "C44": 7.4, "C14": 3.4}, "density_g_per_cm3": 6.71, "hydrostatic_bulk_modulus_GPa": 45.2, "bulk_modulus_bounds_GPa": [45.2, 82.4], "shear_modulus_bounds_GPa": [14.3, 38.9], "universal_anisotropy_index": 9.4, "bulk_over_shear_modulus": 2.4, "young_moduli_along_x_y_z_GPa": [174, 174, 42.8], "linear_compressibilities_along_x_y_z_per_TPa": [1.63, 1.63, 18.9], "longitudinal_sound_speed_km_per_s": 3.85, "transverse_sound_speed_km_per_s": 1.99, "mean_sound_speed_km_per_s": 2.23, "debye_temperature_K": 269, "minimum_lattice_thermal_conductivity_W_per_m_K": 0.71}, "structure": {"cell": {"a": 5.542, "c": 10.209}, "sites": [["Tl", "1a", 0, 0, 0], ["Ta", "1b", 0, 0, 0.5], ["Ta", "2d", "1/3", "2/3", 0.2923], ["Se", "2d", "1/3", "2/3", 0.7616], ["O", "6i", 0.1658, 0.8342, 0.3868], ["O", "6i", 0.4927, 0.5073, 0.838]], "relaxed_in": "r²SCAN", "starting_structure": "a guess, made by putting other elements into another crystal's structure, and relaxing or resizing it with learned potentials"}, "ground_state": {"method": "r²SCAN", "program": "dft", "energy_above_hull_meV_per_atom": 0, "magnetic_order": "none"}, "notes_on_the_results": {"notes": ["The crystal is so anisotropic that its polycrystal's moduli are only a rough guide."]}, "run_times": {"this_property": ["r²SCAN relaxation in a fixed cell for the elastic constants, 5 runs (18 atoms, 81 k-points): from 5 s (2 steps) to 19 s (6 steps) on 16 vCPUs, summing to 62 s."]}}